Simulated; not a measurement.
{"series": "Reactions of Ru(chd)(CO)2 in the gas: oxidative addition", "what_changes": "the other molecule", "about": "These values are gathered from the members' own records, and the series may have further members that aren't given here. A pair of members is compared in the methods that have both. The methods disagree on it if two put it in opposite orders, each by more than any stated margin, and it's otherwise too close to tell if one is within that margin. Signs are counted likewise. A percentage is null where the mean size is within the margin. Agreement between methods doesn't show that they're right.", "quantities": [{"quantity": "the reaction's enthalpy at 298 K, in kJ/mol", "methods_and_checks": ["Single points in def2-TZVPD in PySCF, on ωB97X-D3(BJ) structures (or in a few cases ωB97X-V's) that the learned potential OrbMol-v2 proposed, with harmonic thermal terms. Each is one reaction of free molecules in the gas, which was listed by rule, and the pair may react faster in another way. Against measurements on small molecules, ωB97M-V missed three of our five marks. Its reaction enthalpies are off by 7 kJ/mol on average (8%) in 27 cases with no transition metal, which passed, and by 20 (24%) in 14 with one, which missed. Its 16 rates of abstraction are off threefold on average, which passed. Its 12 other rates are off twentyfold, and their changes between like cases by 106%, which missed. The worst are its only two of transition metals: Ti(NMe2)4 with NH3 is ten million times too slow, for no known reason, and Fe(CO)4 with H2, which changes spin, 20,000 times too fast. Its 20 activation energies are off by 7 kJ/mol (42%), which missed. In that order CCSD(T), which lacks that Ti case, is off by 6%, 16%, elevenfold, eightfold and 21%. Four more cases have no calculated rate. Nearly all the rates are of silanes and germanes, and none is of Mo, W, Ru, Rh or Ir, nor of an exchange between centres, a silylation, an addition to an oxo or a transfer of O."], "members": [{"member": "Ru(chd)(CO)2 + CH4 → RuH(CH3)(chd)(CO)2 (chd is 1,3-cyclohexadiene, C6H8)", "note": "Its own record has doubts.", "ωB97M-V": 39.4, "PW6B95-D3(BJ)": 58.0, "PBE0-D3(BJ)": 48.0, "r²SCAN-D4": 45.3}, {"member": "Ru(chd)(CO)2 + Cl2 → Ru(chd)Cl2(CO)2 (chd is 1,3-cyclohexadiene, C6H8)", "note": "Its own record has doubts.", "ωB97M-V": -299.6, "PW6B95-D3(BJ)": -285.3, "PBE0-D3(BJ)": -276.2, "r²SCAN-D4": -285.0}, {"member": "Ru(chd)(CO)2 + GeH4 → RuH(GeH3)(chd)(CO)2 (chd is 1,3-cyclohexadiene, C6H8)", "note": "Its own record has doubts.", "ωB97M-V": -110.4, "PW6B95-D3(BJ)": -96.4, "PBE0-D3(BJ)": -108.6, "r²SCAN-D4": -102.7}, {"member": "Ru(chd)(CO)2 + H2 → RuH2(chd)(CO)2 (chd is 1,3-cyclohexadiene, C6H8)", "note": "Its own record has doubts.", "ωB97M-V": -57.6, "PW6B95-D3(BJ)": -37.1, "PBE0-D3(BJ)": -51.7, "r²SCAN-D4": -50.5}, {"member": "Ru(chd)(CO)2 + H2O → RuH(chd)(OH)(CO)2 (chd is 1,3-cyclohexadiene, C6H8)", "note": "Its own record has doubts.", "ωB97M-V": 1.2, "PW6B95-D3(BJ)": 11.8, "PBE0-D3(BJ)": 12.1, "r²SCAN-D4": -13.5}, {"member": "Ru(chd)(CO)2 + H2S → RuH(chd)(SH)(CO)2 (chd is 1,3-cyclohexadiene, C6H8)", "note": "Its own record has doubts.", "ωB97M-V": -77.9, "PW6B95-D3(BJ)": -67.6, "PBE0-D3(BJ)": -73.0, "r²SCAN-D4": -74.1}, {"member": "Ru(chd)(CO)2 + HBr → RuH(chd)Br(CO)2 (chd is 1,3-cyclohexadiene, C6H8)", "note": "Its own record has doubts.", "ωB97M-V": -132.4, "PW6B95-D3(BJ)": -120.9, "PBE0-D3(BJ)": -121.7, "r²SCAN-D4": -122.5}, {"member": "Ru(chd)(CO)2 + HCl → RuH(chd)Cl(CO)2 (chd is 1,3-cyclohexadiene, C6H8)", "note": "Its own record has doubts.", "ωB97M-V": -107.8, "PW6B95-D3(BJ)": -95.2, "PBE0-D3(BJ)": -94.5, "r²SCAN-D4": -99.8}, {"member": "Ru(chd)(CO)2 + HF → RuH(chd)F(CO)2 (chd is 1,3-cyclohexadiene, C6H8)", "note": "Its own record has doubts.", "ωB97M-V": -31.5, "PW6B95-D3(BJ)": -20.8, "PBE0-D3(BJ)": -16.9, "r²SCAN-D4": -44.6}, {"member": "Ru(chd)(CO)2 + HI → RuH(chd)I(CO)2 (chd is 1,3-cyclohexadiene, C6H8)", "note": "Its own record has doubts.", "ωB97M-V": -148.7, "PW6B95-D3(BJ)": -139.4, "PBE0-D3(BJ)": -142.4, "r²SCAN-D4": -137.5}, {"member": "Ru(chd)(CO)2 + N2H4 → Ru(NH2)2(chd)(CO)2 (chd is 1,3-cyclohexadiene, C6H8)", "note": "Its own record has doubts.", "ωB97M-V": -87.9, "PW6B95-D3(BJ)": -83.2, "PBE0-D3(BJ)": -86.2, "r²SCAN-D4": -125.8}, {"member": "Ru(chd)(CO)2 + NH3 → RuH(NH2)(chd)(CO)2 (chd is 1,3-cyclohexadiene, C6H8)", "note": "Its own record has doubts.", "ωB97M-V": 24.0, "PW6B95-D3(BJ)": 29.3, "PBE0-D3(BJ)": 23.1, "r²SCAN-D4": 5.7}, {"member": "Ru(chd)(CO)2 + PH3 → RuH(PH2)(chd)(CO)2 (chd is 1,3-cyclohexadiene, C6H8)", "note": "Its own record has doubts.", "ωB97M-V": -77.6, "PW6B95-D3(BJ)": -68.0, "PBE0-D3(BJ)": -78.8, "r²SCAN-D4": -76.0}, {"member": "Ru(chd)(CO)2 + Si2H6 → Ru(SiH3)2(chd)(CO)2 (chd is 1,3-cyclohexadiene, C6H8)", "note": "Its own record has doubts.", "ωB97M-V": -158.2, "PW6B95-D3(BJ)": -142.8, "PBE0-D3(BJ)": -150.6, "r²SCAN-D4": -141.3}, {"member": "Ru(chd)(CO)2 + SiH2Cl2 → Ru(SiH2Cl)(chd)Cl(CO)2 (chd is 1,3-cyclohexadiene, C6H8)", "note": "Its own record has doubts.", "ωB97M-V": -62.3, "PW6B95-D3(BJ)": -55.9, "PBE0-D3(BJ)": -54.5, "r²SCAN-D4": -53.0}, {"member": "Ru(chd)(CO)2 + SiH2Cl2 → RuH(SiHCl2)(chd)(CO)2 (chd is 1,3-cyclohexadiene, C6H8)", "note": "Its own record has doubts.", "ωB97M-V": -135.3, "PW6B95-D3(BJ)": -119.4, "PBE0-D3(BJ)": -131.4, "r²SCAN-D4": -122.0}, {"member": "Ru(chd)(CO)2 + SiH4 → RuH(SiH3)(chd)(CO)2 (chd is 1,3-cyclohexadiene, C6H8)", "note": "Its own record has doubts.", "ωB97M-V": -110.9, "PW6B95-D3(BJ)": -97.1, "PBE0-D3(BJ)": -110.9, "r²SCAN-D4": -104.1}], "agreement": {"margin": 4.0, "all methods": {"on_each_member's_sign": {"agree": 16, "disagree": 1}, "on_each_pair's_order": {"agree": 124, "disagree": 3, "too_close_to_tell": 9}}, "PW6B95-D3(BJ) against ωB97M-V": {"on_each_member's_sign": {"agree": 16, "disagree": 0, "too_close_to_tell": 1}, "on_each_pair's_order": {"agree": 130, "disagree": 0, "too_close_to_tell": 6}, "mean_difference": 12.0, "mean_absolute_difference_as_percent_of_the_mean_size": 12.2, "mean_absolute_difference_in_changes_between_members_as_percent_of_their_mean_size": 5.8}, "PBE0-D3(BJ) against ωB97M-V": {"on_each_member's_sign": {"agree": 16, "disagree": 0, "too_close_to_tell": 1}, "on_each_pair's_order": {"agree": 130, "disagree": 0, "too_close_to_tell": 6}, "mean_difference": 7.02, "mean_absolute_difference_as_percent_of_the_mean_size": 7.4, "mean_absolute_difference_in_changes_between_members_as_percent_of_their_mean_size": 8.2}, "r²SCAN-D4 against ωB97M-V": {"on_each_member's_sign": {"agree": 16, "disagree": 0, "too_close_to_tell": 1}, "on_each_pair's_order": {"agree": 124, "disagree": 3, "too_close_to_tell": 9}, "mean_difference": 1.89, "mean_absolute_difference_as_percent_of_the_mean_size": 12.0, "mean_absolute_difference_in_changes_between_members_as_percent_of_their_mean_size": 17.0}}}, {"quantity": "the enthalpy of the fastest path's highest saddle over the free reactants at 298 K, in kJ/mol", "methods_and_checks": ["Single points in def2-TZVPD in PySCF, on ωB97X-D3(BJ) structures (or in a few cases ωB97X-V's) that the learned potential OrbMol-v2 proposed, with harmonic thermal terms. Each is one reaction of free molecules in the gas, which was listed by rule, and the pair may react faster in another way. Against measurements on small molecules, ωB97M-V missed three of our five marks. Its reaction enthalpies are off by 7 kJ/mol on average (8%) in 27 cases with no transition metal, which passed, and by 20 (24%) in 14 with one, which missed. Its 16 rates of abstraction are off threefold on average, which passed. Its 12 other rates are off twentyfold, and their changes between like cases by 106%, which missed. The worst are its only two of transition metals: Ti(NMe2)4 with NH3 is ten million times too slow, for no known reason, and Fe(CO)4 with H2, which changes spin, 20,000 times too fast. Its 20 activation energies are off by 7 kJ/mol (42%), which missed. In that order CCSD(T), which lacks that Ti case, is off by 6%, 16%, elevenfold, eightfold and 21%. Four more cases have no calculated rate. Nearly all the rates are of silanes and germanes, and none is of Mo, W, Ru, Rh or Ir, nor of an exchange between centres, a silylation, an addition to an oxo or a transfer of O."], "members": [{"member": "Ru(chd)(CO)2 + CH4 → RuH(CH3)(chd)(CO)2 (chd is 1,3-cyclohexadiene, C6H8)", "note": "Its own record has doubts.", "ωB97M-V": 56.9, "PW6B95-D3(BJ)": 74.8, "PBE0-D3(BJ)": 60.8, "r²SCAN-D4": 60.5}, {"member": "Ru(chd)(CO)2 + H2 → RuH2(chd)(CO)2 (chd is 1,3-cyclohexadiene, C6H8)", "note": "Its own record has doubts.", "ωB97M-V": -50.8, "PW6B95-D3(BJ)": -31.6, "PBE0-D3(BJ)": -47.0, "r²SCAN-D4": -46.9}, {"member": "Ru(chd)(CO)2 + H2O → RuH(chd)(OH)(CO)2 (chd is 1,3-cyclohexadiene, C6H8)", "note": "Its own record has doubts.", "ωB97M-V": 96.1, "PW6B95-D3(BJ)": 108.4, "PBE0-D3(BJ)": 103.1, "r²SCAN-D4": 86.8}, {"member": "Ru(chd)(CO)2 + H2S → RuH(chd)(SH)(CO)2 (chd is 1,3-cyclohexadiene, C6H8)", "note": "Its own record has doubts.", "ωB97M-V": -32.2, "PW6B95-D3(BJ)": -22.5, "PBE0-D3(BJ)": -34.3, "r²SCAN-D4": -35.0}, {"member": "Ru(chd)(CO)2 + HCl → RuH(chd)Cl(CO)2 (chd is 1,3-cyclohexadiene, C6H8)", "note": "Its own record has doubts.", "ωB97M-V": -25.0, "PW6B95-D3(BJ)": -16.6, "PBE0-D3(BJ)": -25.6, "r²SCAN-D4": -28.8}, {"member": "Ru(chd)(CO)2 + HF → RuH(chd)F(CO)2 (chd is 1,3-cyclohexadiene, C6H8)", "note": "Its own record has doubts.", "ωB97M-V": 76.6, "PW6B95-D3(BJ)": 88.9, "PBE0-D3(BJ)": 86.6, "r²SCAN-D4": 67.3}, {"member": "Ru(chd)(CO)2 + NH3 → RuH(NH2)(chd)(CO)2 (chd is 1,3-cyclohexadiene, C6H8)", "note": "Its own record has doubts.", "ωB97M-V": 90.6, "PW6B95-D3(BJ)": 105.1, "PBE0-D3(BJ)": 96.4, "r²SCAN-D4": 88.2}, {"member": "Ru(chd)(CO)2 + PH3 → RuH(PH2)(chd)(CO)2 (chd is 1,3-cyclohexadiene, C6H8)", "note": "Its own record has doubts.", "ωB97M-V": -57.1, "PW6B95-D3(BJ)": -44.8, "PBE0-D3(BJ)": -58.4, "r²SCAN-D4": -55.4}, {"member": "Ru(chd)(CO)2 + SiH2Cl2 → Ru(SiH2Cl)(chd)Cl(CO)2 (chd is 1,3-cyclohexadiene, C6H8)", "note": "Its own record has doubts.", "ωB97M-V": -19.3, "PW6B95-D3(BJ)": -17.0, "PBE0-D3(BJ)": -19.8, "r²SCAN-D4": -13.8}], "agreement": {"margin": 4.0, "all methods": {"on_each_member's_sign": {"agree": 9, "disagree": 0}, "on_each_pair's_order": {"agree": 34, "disagree": 0, "too_close_to_tell": 2}}, "PW6B95-D3(BJ) against ωB97M-V": {"on_each_member's_sign": {"agree": 9, "disagree": 0}, "on_each_pair's_order": {"agree": 34, "disagree": 0, "too_close_to_tell": 2}, "mean_difference": 12.1, "mean_absolute_difference_as_percent_of_the_mean_size": 21.6, "mean_absolute_difference_in_changes_between_members_as_percent_of_their_mean_size": 7.9}, "PBE0-D3(BJ) against ωB97M-V": {"on_each_member's_sign": {"agree": 9, "disagree": 0}, "on_each_pair's_order": {"agree": 36, "disagree": 0}, "mean_difference": 2.89, "mean_absolute_difference_as_percent_of_the_mean_size": 6.9, "mean_absolute_difference_in_changes_between_members_as_percent_of_their_mean_size": 6.8}, "r²SCAN-D4 against ωB97M-V": {"on_each_member's_sign": {"agree": 9, "disagree": 0}, "on_each_pair's_order": {"agree": 35, "disagree": 0, "too_close_to_tell": 1}, "mean_difference": -1.43, "mean_absolute_difference_as_percent_of_the_mean_size": 8.4, "mean_absolute_difference_in_changes_between_members_as_percent_of_their_mean_size": 8.8}}}]}